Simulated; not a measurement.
{"series": "Paramagnetic defects on a site of O in wurtzite ZnO, at the charge +1", "what_changes": "what is there (a small v is a vacancy)", "about": "These values are gathered from the members' own records, and the series may have further members that aren't given here. A pair of members is compared in the methods that have both. The methods disagree on it if two put it in opposite orders, each by more than any stated margin, and it's otherwise too close to tell if one is within that margin. Signs are counted likewise. A percentage is null where the mean size is within the margin. Agreement between methods doesn't show that they're right.", "quantities": [{"quantity": "the principal hyperfine coupling of ¹⁷O, for the shell and along the axis where it's largest in HSE06, in MHz", "methods_and_checks": ["These are calculated by DFT in VASP, in HSE06, a dielectric-dependent PBE0, r²SCAN and PBEsol, all at HSE06's static structure, with no spin–orbit coupling. Even in the hybrids, a small isotropic part can be off by tens of per cent or more for that reason, as each record's tests on radicals show. Each cell has one k-point. For the same spin density a coupling goes as 1/S. Against measured couplings, HSE06's median error in size was 7% for nuclei other than transition-metal guests' own, which passed our check, and 39% for those, which missed it: d³ and d⁵ ions were too small, and the d⁷ and d⁸ ions of Co, Ni and Cu too large."], "members": [{"member": "As_O, S = 1", "HSE06": -25.4, "DD-PBE0": -25.2, "r²SCAN": -26.9, "PBEsol": -23.1}, {"member": "C_O, S = 3/2", "note": "never the lowest charge", "HSE06": -9.65, "DD-PBE0": -9.63, "r²SCAN": -10.9, "PBEsol": -9.97}, {"member": "N_O, S = 1", "note": "never the lowest charge", "HSE06": -12.3, "DD-PBE0": -12.2, "r²SCAN": -13.5, "PBEsol": -11.4}, {"member": "S_O, S = 1/2", "note": "its one k-point may be rough; never the lowest charge; its spin is spread widely; perhaps not the lowest state. In PBEsol this coupling differs between the one k-point and a mesh by 21% of the larger."}, {"member": "Se_O, S = 1/2", "note": "In PBEsol this coupling differs between the one k-point and a mesh by 10% of the larger.", "HSE06": -44.7, "DD-PBE0": -43.9, "r²SCAN": -41.3, "PBEsol": -27.1}, {"member": "Te_O, S = 1/2", "HSE06": -56.5, "DD-PBE0": -55.9, "r²SCAN": -58.4, "PBEsol": -47.2}, {"member": "v_O, S = 1/2", "note": "never the lowest charge", "HSE06": -25.6, "DD-PBE0": -25.5, "r²SCAN": -24.8, "PBEsol": -22.5}]}, {"quantity": "the principal hyperfine coupling of ⁶⁷Zn, for the shell and along the axis where it's largest in HSE06, in MHz", "methods_and_checks": ["These are calculated by DFT in VASP, in HSE06, a dielectric-dependent PBE0, r²SCAN and PBEsol, all at HSE06's static structure, with no spin–orbit coupling. Even in the hybrids, a small isotropic part can be off by tens of per cent or more for that reason, as each record's tests on radicals show. Each cell has one k-point. For the same spin density a coupling goes as 1/S. Against measured couplings, HSE06's median error in size was 7% for nuclei other than transition-metal guests' own, which passed our check, and 39% for those, which missed it: d³ and d⁵ ions were too small, and the d⁷ and d⁸ ions of Co, Ni and Cu too large."], "members": [{"member": "As_O, S = 1", "HSE06": -14.7, "DD-PBE0": -14.6, "r²SCAN": -17.1, "PBEsol": -9.84}, {"member": "C_O, S = 3/2", "note": "never the lowest charge", "HSE06": -8.22, "DD-PBE0": -8.25, "r²SCAN": -10.1, "PBEsol": -3.97}, {"member": "N_O, S = 1", "note": "never the lowest charge", "HSE06": -29.4, "DD-PBE0": -29.4, "r²SCAN": -28.4, "PBEsol": -18.5}, {"member": "S_O, S = 1/2", "note": "its one k-point may be rough; never the lowest charge; its spin is spread widely; perhaps not the lowest state"}, {"member": "Se_O, S = 1/2", "HSE06": -48.8, "DD-PBE0": -48.2, "r²SCAN": -29.4}, {"member": "Te_O, S = 1/2", "HSE06": -40.4, "DD-PBE0": -40.0, "r²SCAN": -39.6, "PBEsol": -22.5}, {"member": "v_O, S = 1/2", "note": "never the lowest charge", "HSE06": 79.9, "DD-PBE0": 79.4, "r²SCAN": 76.9, "PBEsol": 73.0}]}]}